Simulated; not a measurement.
{"film": "amorphous In–Ga–Zn oxide (In:Ga:Zn = 1:2:1)", "defect": "an oxygen vacancy", "series": "Oxygen vacancies in amorphous In–Ga–Zn oxide (In:Ga:Zn = 1:2:1), from site to site", "method": "Plane-wave PAW DFT in our DFT code, at the one k-point (¼, ¼, ¼) and at the film's own fixed lattice. r²SCAN found the structures, with the middle of a smooth cutoff at 330 eV in the searches and then at 540 eV. HSE06, DD-PBE0 and HISS are single points at those structures, at 510 eV. DD-PBE0 has 1/ε∞ = 0.287 of exact exchange, by the film's calculated ε∞, and HISS is a double range-separated hybrid. An even number of electrons was relaxed without spin, and then tested for a lower magnetic state in r²SCAN, but in the hybrids only at saddles with a narrow gap. \"HSE06, relaxed\" is no single point, but has each structure converged again in HSE06. At each charge DFT relaxed starting structures about the site, and for a full shell that stayed there a learned potential proposed more. The lowest form at the site was taken, which needn't be the lowest in the cell. Where hops were searched, it then settled, step by step, into any lower minimum that it reaches with its electrons kept, either over less than 0.2 eV or, if that minimum is no hop away, by a way no higher than its lowest hop. Values are for the settled form unless they say otherwise. A vacancy lies at that O site of the perfect film which is left over when all O are matched to those by the least movement, so it can move while trapped electrons stay on some of the same metals. An ionised one often settles at another site, and its main level then includes that move. Annealing, which wasn't done, would let an ionised one find lower sites and the glass close up further about it, and so raise its levels. A hop moves an O or H by over 1.5 Å to another site, or changes what an H is bonded to. It keeps any trapped electrons at every minimum and saddle on its way, and in r²SCAN has a barrier back of at least 0.15 eV. Its barrier is r²SCAN's highest saddle over the start, with no zero-point energy or correction for images. Where it has several, those within 0.1 eV of that one were tested too, and some lower ones, as where its prefactor is large. Its rate adds the waiting time over any of them that lengthens the wait by a quarter or more in some method. An untested one may still be the slowest. A rate is along that one way, and counts no time in any minimum but the start. A hop's end may fall further. A single hop may be undone, so these aren't the activation energies of diffusion. Climbing-image nudged elastic bands (NEBs) ran towards the likeliest neighbouring minima. A saddle was sought at each hump, and any that converged was relaxed down both sides, until saddles, or NEBs with no hump, joined the two ends, or a few rounds had run. The lowest hops found are given, with each sort of end in turn. Rates are from harmonic transition-state theory with quantum modes and no thermal expansion, times Skodje and Truhlar's tunnelling factor for a parabolic barrier. A prefactor is one saddle's rate divided by exp(−barrier/kT), so it includes the zero-point energy, which the barrier leaves out. Every method's rate has r²SCAN's prefactor, in which any other mode within 15 cm⁻¹ of zero counts as 15. The modes are the whole cell's, at the lower cutoff. Structures and charges are r²SCAN's. In, Ga and Zn count as bonded to O within 2.65, 2.35 and 2.5 Å, and to H within 2.45, 2.2 and 2.25. A bond to O is broken or made if it passes that by 0.15 Å on both sides. Coordinates are in Å from the O, the vacant site, the H or the middle of two H.", "film's_making": "The film is modelled by 8 cubic, periodic and stoichiometric cells of 171 atoms, with no surface and no hydrogen of their own. A learned potential cooled each from a melt, at 10 K/ps from 1,900 to 700 K, at no pressure. r²SCAN relaxed the cells to zero pressure, though a cube keeps a shear stress of about 1 GPa, and aged them: it put a vacancy (neutral, and +2) or a proton at each O, or a hydride beside each metal atom, relaxed, undid that and relaxed again, and kept any form that was over 0.04 eV lower with no O–O or metal–metal bond. A wider search can still find lower ones. A sputtered or ALD film isn't made so, and its structure may differ.", "known_errors": "At 34 sites r²SCAN's search was repeated with twice the effort and another seed. Of their 50 lowest barriers, 37 stayed within 0.05 eV. The rest moved by a median of 24%, and three several-fold, mostly as the defect began in another form. At the full cutoff and with opposite finite differences, 12 hops' r²SCAN prefactors moved by 0.08 of a decade (root mean square; 20%), but the harmonic approximation itself wasn't tested. Converged again in cells eight times as large, in r²SCAN at the lower cutoff, 61 barriers moved by 0.10 eV (root mean square; 12% of their mean), and most where the defect rearranges the film widely. Nine more had saddles whose filled level lay over r²SCAN's conduction edge or within 0.3 eV of it, and at least four of those ionised. Even with their electrons kept at the defect, the nine fell by 25% on average (17% in HSE06 at those structures), and two by over 75%. At the same structures, 31 r²SCAN barriers differed in VASP by 0.05 eV (root mean square; 6%). Against the RPA at the same structures, 36 barriers of defects with H were on average 12% lower in r²SCAN, and 7 to 8% in HSE06 and DD-PBE0, while HISS's scattered by 12%. For 24 of bare vacancies, the root mean square difference was 5% in HSE06 and DD-PBE0, 10% in r²SCAN and 14% in HISS. ", "lab_check": "We found no measured barrier or rate that is known to be this defect's, so these values are unchecked. Models of films' anneals and transistors' drift that were built on like calculations have missed their tests against measurements.", "cell": {"atoms": "In18 Ga36 Zn18 O99", "side_Å": 12.88, "film's_density_g/cm³": 5.66}, "site": "cell 2, site 98 (InGa2), an O that was chosen at random, apart from its cell's others, but its defect then led to a lower form of the cell, in which it needn't be a typical one", "charges": [{"charge": "+2", "start": {"vacant_O_site_in_the_perfect_film": {"its_metals_(and_how_many_O_each_has)": "Ga at 1.84 Å (4 O), Ga at 1.89 Å (4 O), In at 2.06 Å (5 O)", "Bader_charge_e": -1.31, "electron's_potential_energy_over_the_mean_at_O_eV": -0.18}}, "search": "13 relaxations at neighbouring places, 55 NEBs and 62 saddles", "hops": [{"hop": "the vacancy moves", "saddles_on_the_way": 2, "at_the_highest": "a rearrangement on the way", "film's_change": {"furthest_move": "O by 1.61 Å", "move_over_0.5_Å": "4 O, 2 Ga and 1 Zn", "bonds_broken": "2 Ga–O and 1 Zn–O", "bonds_made": "2 Ga–O and 4 Zn–O"}, "saddle": {"its_unstable_mode_moves_most": "Ga", "moving_O's_metals": "Ga at 1.82 Å (4 O), In at 1.98 Å (4 O)", "atoms_within_3.5_Å_of_the_moving_O_xyz": "O 0.00 0.00 0.00; Ga -1.64 -0.80 0.01; In 1.48 -1.08 0.76; Ga 0.63 2.38 0.82; O 0.85 2.41 -0.97; Zn -0.16 1.67 -2.34; O -2.86 0.54 0.44; O -2.06 -1.28 -1.74; O 1.20 1.54 2.35; O -1.66 -2.43 0.92; O -1.13 2.94 1.00; O -0.68 -0.98 3.12; Zn -2.38 2.31 -0.38; O 0.24 -0.02 -3.34", "imaginary_wavenumber_cm⁻¹": 107}, "end": {"metals_about_the_emptied_site": "InGaZn"}, "end_over_the_start_eV": {"r²SCAN": -0.09, "HSE06": -0.25, "DD-PBE0": -0.32, "HISS": -0.54, "HSE06, relaxed": -0.24}, "barrier_eV": {"r²SCAN": 0.48, "HSE06": 0.39, "DD-PBE0": 0.35, "HISS": 0.24, "HSE06, relaxed": 0.4}, "barrier's_range_across_methods": {"eV": 0.23, "percent_of_their_mean": 63}, "zero-point_change_eV": 0.05, "other_saddles_that_slow_it": [{"over_r²SCAN's_highest_eV": {"r²SCAN": -0.19, "HSE06": -0.11, "DD-PBE0": -0.07, "HISS": 0.05}, "imaginary_wavenumber_cm⁻¹": 54, "zero-point_change_eV": 0.01, "prefactor_THz": {"100 °C": 1.1, "250 °C": 1.1, "400 °C": 1.1}}], "rates": {"100 °C": {"prefactor_THz": 0.39, "log10_of_the_rate_per_second": {"r²SCAN": 5.1, "HSE06": 6.3, "DD-PBE0": 6.8, "HISS": 7.9, "HSE06, relaxed": 6.2}, "range_in_decades": 2.7}, "250 °C": {"prefactor_THz": 0.54, "log10_of_the_rate_per_second": {"r²SCAN": 7.1, "HSE06": 7.9, "DD-PBE0": 8.3, "HISS": 9.0, "HSE06, relaxed": 7.9}, "range_in_decades": 1.9}, "400 °C": {"prefactor_THz": 0.62, "log10_of_the_rate_per_second": {"r²SCAN": 8.2, "HSE06": 8.8, "DD-PBE0": 9.1, "HISS": 9.6, "HSE06, relaxed": 8.8}, "range_in_decades": 1.4}}, "notes": ["Its rates count the other saddle given too, while the barrier and the prefactor beside them are those of r²SCAN's highest alone. A height over it is from single points at both saddles, as the search left them, with spin tested only at a narrow gap. Relaxed HSE06 takes HSE06's."]}, {"hop": "the vacancy moves", "saddles_on_the_way": 7, "at_the_highest": "a rearrangement on the way", "film's_change": {"furthest_move": "O by 2.53 Å", "move_over_0.5_Å": "7 O, 2 Zn and 4 Ga", "bonds_broken": "2 Ga–O and 5 Zn–O", "bonds_made": "1 In–O, 2 Ga–O and 4 Zn–O"}, "saddle": {"its_unstable_mode_moves_most": "Zn", "moving_O's_metals": "Ga at 1.79 Å (4 O), Ga at 1.81 Å (4 O)", "atoms_within_3.5_Å_of_the_moving_O_xyz": "O 0.00 0.00 0.00; Ga 0.07 0.93 1.53; Ga 0.11 0.10 -1.80; O -1.73 -0.25 -2.17; Ga -2.78 0.04 -0.67; O -0.29 -1.96 2.12; O 0.67 -1.58 -2.45; O 1.79 0.85 2.24; O -2.62 1.31 0.63; Zn -1.52 -2.51 0.70; O 0.24 2.79 1.24; O 0.34 1.54 -2.91; O -1.07 1.00 3.03; Ga 1.50 -2.36 2.01; O -3.11 -1.48 0.30", "imaginary_wavenumber_cm⁻¹": 68}, "end": {"metals_about_the_emptied_site": "Ga2Zn"}, "end_over_the_start_eV": {"r²SCAN": 0.59, "HSE06": 0.64, "DD-PBE0": 0.69, "HISS": 0.81, "HSE06, relaxed": 0.65}, "barrier_eV": {"r²SCAN": 0.98, "HSE06": 1.02, "DD-PBE0": 1.04, "HISS": 1.11, "HSE06, relaxed": 1.03}, "barrier's_range_across_methods": {"eV": 0.13, "percent_of_their_mean": 13}, "zero-point_change_eV": -0.02, "other_saddles_that_slow_it": [{"over_r²SCAN's_highest_eV": {"r²SCAN": -0.03, "HSE06": -0.04, "DD-PBE0": -0.04, "HISS": -0.04}, "imaginary_wavenumber_cm⁻¹": 78, "zero-point_change_eV": -0.02, "prefactor_THz": {"100 °C": 18.0, "250 °C": 18.0, "400 °C": 18.0}}, {"over_r²SCAN's_highest_eV": {"r²SCAN": -0.06, "HSE06": 0.01, "DD-PBE0": 0.03, "HISS": 0.12}, "imaginary_wavenumber_cm⁻¹": 54, "zero-point_change_eV": -0.05, "prefactor_THz": {"100 °C": 29.0, "250 °C": 25.0, "400 °C": 24.0}}, {"over_r²SCAN's_highest_eV": {"r²SCAN": -0.06, "HSE06": 0.02, "DD-PBE0": 0.06, "HISS": 0.17}, "imaginary_wavenumber_cm⁻¹": 55, "zero-point_change_eV": -0.07, "prefactor_THz": {"100 °C": 63.0, "250 °C": 50.0, "400 °C": 45.0}}], "rates": {"100 °C": {"prefactor_THz": 8.3, "log10_of_the_rate_per_second": {"r²SCAN": -0.4, "HSE06": -1.1, "DD-PBE0": -1.6, "HISS": -3.7, "HSE06, relaxed": -1.3}, "range_in_decades": 3.3}, "250 °C": {"prefactor_THz": 8.4, "log10_of_the_rate_per_second": {"r²SCAN": 3.3, "HSE06": 2.8, "DD-PBE0": 2.5, "HISS": 1.1, "HSE06, relaxed": 2.7}, "range_in_decades": 2.3}, "400 °C": {"prefactor_THz": 8.4, "log10_of_the_rate_per_second": {"r²SCAN": 5.4, "HSE06": 5.0, "DD-PBE0": 4.7, "HISS": 3.7, "HSE06, relaxed": 4.9}, "range_in_decades": 1.7}}, "notes": ["Its rates count the other saddles given too, while the barrier and the prefactor beside them are those of r²SCAN's highest alone. A height over it is from single points at both saddles, as the search left them, with spin tested only at a narrow gap. Relaxed HSE06 takes HSE06's."]}, {"hop": "the vacancy moves", "saddles_on_the_way": 3, "at_the_highest": "a rearrangement on the way", "film's_change": {"furthest_move": "O by 2.72 Å", "move_over_0.5_Å": "11 O, 2 Ga and 3 Zn", "bonds_broken": "1 In–O, 6 Ga–O and 4 Zn–O", "bonds_made": "1 In–O, 5 Ga–O and 6 Zn–O"}, "saddle": {"its_unstable_mode_moves_most": "Ga", "moving_O's_metals": "Ga at 1.86 Å (5 O), In at 2.16 Å (6 O), In at 2.21 Å (6 O)", "atoms_within_3.5_Å_of_the_moving_O_xyz": "O 0.00 0.00 0.00; Ga 0.12 1.81 -0.42; In -0.51 -1.95 -0.76; In -1.63 -0.01 1.49; Ga 2.12 -0.40 -1.27; O 2.00 1.36 -1.22; O -0.01 -0.42 2.73; O -1.41 2.30 0.82; O 1.02 -2.57 0.70; O -0.92 1.93 -1.91; O -2.04 -1.99 0.65; O 1.21 -1.71 -2.06; Ga 1.34 -1.53 2.20; O 1.22 3.05 0.49; O -1.86 -1.37 -2.39; Zn -1.89 0.45 -2.82", "imaginary_wavenumber_cm⁻¹": 72}, "end": {"metals_about_the_emptied_site": "InGa2"}, "end_over_the_start_eV": {"r²SCAN": -1.41, "HSE06": -1.56, "DD-PBE0": -1.62, "HISS": -1.92, "HSE06, relaxed": -1.54}, "barrier_eV": {"r²SCAN": 1.09, "HSE06": 1.07, "DD-PBE0": 1.06, "HISS": 1.05, "HSE06, relaxed": 1.08}, "barrier's_range_across_methods": {"eV": 0.04, "percent_of_their_mean": 4}, "zero-point_change_eV": 0.0, "other_saddles_that_slow_it": [{"over_r²SCAN's_highest_eV": {"r²SCAN": -0.01, "HSE06": -0.02, "DD-PBE0": -0.02, "HISS": -0.02}, "imaginary_wavenumber_cm⁻¹": 76, "zero-point_change_eV": 0.01, "prefactor_THz": {"100 °C": 3.4, "250 °C": 3.9, "400 °C": 4.1}}], "rates": {"100 °C": {"prefactor_THz": 7.3, "log10_of_the_rate_per_second": {"r²SCAN": -2.2, "HSE06": -1.9, "DD-PBE0": -1.8, "HISS": -1.6, "HSE06, relaxed": -2.1}, "range_in_decades": 0.6}, "250 °C": {"prefactor_THz": 8.2, "log10_of_the_rate_per_second": {"r²SCAN": 2.0, "HSE06": 2.3, "DD-PBE0": 2.4, "HISS": 2.5, "HSE06, relaxed": 2.1}, "range_in_decades": 0.4}, "400 °C": {"prefactor_THz": 8.7, "log10_of_the_rate_per_second": {"r²SCAN": 4.4, "HSE06": 4.6, "DD-PBE0": 4.6, "HISS": 4.7, "HSE06, relaxed": 4.5}, "range_in_decades": 0.3}}, "notes": ["Its rates count the other saddle given too, while the barrier and the prefactor beside them are those of r²SCAN's highest alone. A height over it is from single points at both saddles, as the search left them, with spin tested only at a narrow gap. Relaxed HSE06 takes HSE06's."]}]}, {"charge": "0", "start": {"vacant_O_site_in_the_perfect_film": {"its_metals_(and_how_many_O_each_has)": "Ga at 1.84 Å (4 O), Ga at 1.89 Å (4 O), In at 2.06 Å (5 O)", "Bader_charge_e": -1.31, "electron's_potential_energy_over_the_mean_at_O_eV": -0.18}, "trapped_electrons": {"of_the_highest_filled_level": "Ga with 3 O has 21% (and gains 0.61 e), In with 4 O has 18% (and gains 0.55 e)", "closest_of_those_metals": "Ga–In at 2.64 Å, against 3.30 in the perfect film"}}, "search": "14 relaxations at neighbouring places, 16 NEBs and 19 saddles", "ionising": "It can give electrons to the conduction band. In r²SCAN the lowest such way found has its top 0.88 eV over the start. That is only an upper bound, and has no rate, since the band lies well over its true edge at this k-point. That way is lower than any hop that was found at this charge, so in r²SCAN it would probably ionise first.", "hops": [{"hop": "the vacancy moves", "saddles_on_the_way": 2, "film's_change": {"furthest_move": "O by 2.61 Å", "move_over_0.5_Å": "3 O, 2 Ga and 1 Zn", "bonds_broken": "2 Ga–O and 2 Zn–O", "bonds_made": "1 In–O, 1 Ga–O and 3 Zn–O"}, "saddle": {"its_unstable_mode_moves_most": "O", "moving_O's_metals": "Ga at 1.80 Å (4 O), Ga at 1.85 Å (4 O)", "atoms_within_3.5_Å_of_the_moving_O_xyz": "O 0.00 0.00 0.00; Ga -0.62 -1.50 -0.77; Ga 1.42 1.17 0.24; O 0.38 2.70 0.26; O 0.94 -1.24 2.31; Ga -2.82 0.36 -0.64; O 2.46 0.94 -1.35; O -0.43 -1.40 -2.59; O -0.09 -3.00 0.14; O -2.59 -1.57 -0.54; Zn -0.58 2.74 -1.40; Ga -0.71 -0.67 3.00; Zn -0.70 2.60 1.89; O 2.55 1.31 1.70", "imaginary_wavenumber_cm⁻¹": 107}, "end": {"trapped_electrons": {"of_the_highest_filled_level": "Ga with 3 O has 21% (and gains 0.62 e), Ga with 3 O has 21% (and gains 0.59 e)", "closest_of_those_metals": "Ga–Ga at 2.48 Å, against 3.08 in the perfect film"}, "metals_about_the_emptied_site": "Ga2Zn"}, "end_over_the_start_eV": {"r²SCAN": 0.2, "HSE06": 0.2, "DD-PBE0": 0.17, "HISS": 0.07, "HSE06, relaxed": 0.21}, "barrier_eV": {"r²SCAN": 2.43, "HISS": 3.46}, "barrier's_range_across_methods": {"eV": 1.03, "percent_of_their_mean": 35}, "zero-point_change_eV": -0.14, "notes": ["At the saddle, in HSE06 and DD-PBE0, the electrons lie in the conduction band, so there is no value.", "At the saddle, in r²SCAN and HISS, the highest filled level lies over the conduction edge or within 0.3 eV of it, so in a larger cell the band may take its electrons.", "At the saddle, in r²SCAN, HSE06, DD-PBE0 and HISS, two electrons are unpaired, though the structure was found without spin.", "At the saddle, a run in relaxed HSE06 failed.", "At the saddle, the program warns of gap_may_close in HSE06, DD-PBE0 and HISS."]}]}], "note_on_the_runs": "A run of rough relaxations has up to four, with the time of all and the steps of the longest.", "run_times": ["rough r²SCAN relaxations of a search, in our DFT code, 28 runs (170 atoms): 92 to 668 s each on 8 vCPUs (AMD EPYC, Intel Xeon).", "rough r²SCAN bands, with their saddles and descents, in our DFT code, 242 runs (170 atoms): 103 to 1,921 s each on 8 vCPUs (AMD EPYC, Intel Xeon).", "r²SCAN saddle search and single point, in our DFT code, 5 runs (170 atoms): 230 to 452 s each on 8 vCPUs (AMD EPYC).", "single points in HSE06, DD-PBE0, HISS, with the search for lower states, in our DFT code, 7 runs (170 atoms): 36 to 44 s each on one H200.", "HSE06 saddle search and single point, in our DFT code, 3 runs (170 atoms): 26 to 28 s each on one H200.", "r²SCAN relaxation and single point, in our DFT code, 4 runs (170 atoms): 132 to 175 s each on 8 vCPUs (AMD EPYC).", "HSE06 relaxation and single point, in our DFT code, 4 runs (170 atoms): 20 to 21 s each on one H200.", "the whole cell's rough r²SCAN force constants, by finite differences, in our DFT code, 6 runs (170 atoms): 155 to 185 s each on one H200.", "single points in HSE06, DD-PBE0, HISS, with the search for lower states, in our DFT code (170 atoms): 8,057 s on 16 vCPUs (Intel Xeon).", "the whole cell's rough r²SCAN force constants, by finite differences, in our DFT code, 6 runs (170 atoms): 178 to 217 s each on one H100.", "single points in r²SCAN, HSE06, DD-PBE0, HISS, with the search for lower states, in our DFT code, 9 runs (170 atoms): 40 to 57 s each on one H100."]}